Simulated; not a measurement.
{"material": "P6₃/mmc Sr(0001) on R-3m Bi₂Te₃(0001)", "family": "metals on semiconductors and insulators", "design": {"substrate": "Bi2Te3", "film": "Sr", "fit": 1}, "method": "One abrupt interface between two stoichiometric slabs in vacuum, at 0 K, with the film strained to the substrate. Indices are on the axes of each space group's standard setting. Each crystal was relaxed beforehand in r²SCAN+rVV10 in VASP. The learned potential PET-MAD ranked its faces and endings, and with D3 chose the arrangement, and but for magnetic metals and some other magnets set the film's thinning and inner displacements and each slab's far face, which DFT holds as they are. r²SCAN+rVV10 in our DFT code (PAW, 480 eV, dipole correction) relaxed up to 6 Å on each side of the interface, and the same atoms of each slab alone, for up to three pairs of endings. The values are those of the pair with the highest work of separation less the cost of its two cuts, which is the potential's less what the bare slabs gain in DFT. Band edges are those of the unstrained bulk crystals in HSE06, plus any spin–orbit shift, lined up by the atoms' potentials in each slab's middle, and followed to the interface along any field there. The spin–orbit shifts of Bi₂Te₃ are HSE06's own, on that build. They're how far the whole zone's edges move, against the mean potential, when the coupling is turned on.", "check_against_measurements": {"summary": "The barriers were compared with published measurements on 249 pairs, whatever face was measured and with a pair's two barriers related by its measured gap, and were 0.45 eV off for electrons and 0.53 for holes (root mean square), with the largest misses on wide gaps. Their differences between two substrates under one metal beat predicting none, though for electrons only narrowly without the gaps of over 5 eV, but those between two metals on one substrate didn't: they were 0.44 eV off against 0.38, though 70% of those measured at 0.2 eV or more had the right sign. The works were compared with those of 62 pairs, mostly from liquid drops on ceramics or glass and then raised by 28% (the median by which the solid metals' calculated surface energies exceed their liquids' measured surface tensions), and were 0.76 J/m² too high on average, most of all on nitrides, SiC and diamond, and their differences were worse than predicting none (1.04 against 0.54 J/m²). The dipole is unchecked. Where two metals' barriers were calculated to differ by 0.65 eV or more, the measured difference was typically a third of that, so a ranking of metals is the calculation's, and may not hold in real contacts. The 25 electron barriers that were calculated at 0.6 eV or less, with 1.5 eV or more for holes, were 0.5 eV too low on average. About a fifth of the library was added after this comparison: most of its magnets, ordered alloys and semimetals, every crystal of over 24 atoms, and those with Pr, Nd or a noble gas. Eleven electron barriers with those metals, seven of them Cr's, were then 0.77 eV off, or 0.43 without Cr on BN, which was 2.2 eV too low. Three more were stopped unfinished.", "properties": {"electron barrier": {"bar": "missed, with an error in a change of substrate of 0.63 eV, against a bar of 0.40 and 1.31 for predicting no change", "least_change_taken_as_resolved": "0.65 eV"}, "hole barrier": {"bar": "missed, with an error in a change of substrate of 0.80 eV, against a bar of 0.40 and 1.71 for predicting no change", "least_change_taken_as_resolved": "0.8 eV"}}, "failed": {"a barrier's change between two metals on one substrate": "an error of 0.44 eV, against a bar of 0.40 and 0.38 for predicting no change", "work of separation": "an error in a change of 1.04 J/m², against a bar of 0.45 and 0.54 for predicting no change"}}, "known_limit": "Against measurements of liquid metals on crystals with a gap, this method's works of separation did worse than predicting no change. They are those of ideal, clean faces, and can be many times the measured ones, above all on diamond, SiC and nitrides. Our DFT code often warns that a k-mesh, which is shifted off Γ, lacks the crystal's symmetry. For 107 bulk crystals with that warning, the HSE06 gaps were within 0.1 eV of VASP's. Its effect on the slabs is untested.", "warnings": ["Nothing tests how far the two crystals would react in time, or whether this interface could be grown. Other faces, endings or oxygen contents can give very different values."], "caution": "Some of these results are doubtful; see the notes after them.", "substrate": {"formula": "Bi2Te3", "space_group": "R-3m", "lattice_lengths_A": [4.393, 4.393, 31.582], "face": "(0001)", "cells_in_the_ending": 1, "outer_planes_before_relaxing": "Te, Bi at 1.7 Å", "on_the_relaxed_bare_face": "each element's outermost atom lies at a depth of 0.0 Å for Te and 1.7 Å for Bi", "hse06_gap_eV": 0.08, "r2scan_rvv10_gap_without_spin_orbit_coupling_eV": 0.72, "spin_orbit_coupling_included": true, "bare_ionisation_energy_eV": 5.3, "bare_electron_affinity_eV": 5.21}, "film": {"formula": "Sr", "space_group": "P6_3/mmc", "lattice_lengths_A": [4.275, 4.275, 7.102], "face": "(0001)", "cells_in_the_ending": 1, "outer_planes_before_relaxing": "Sr, Sr at 3.6 Å", "note": "The lattice lengths are the unstrained crystal's, and the bare levels the strained film's.", "bare_work_function_eV": 2.68}, "fit": "1 cell of Sr(0001) on 1 of Bi₂Te₃(0001), with [2-1-10] along [1-210], in 16.7 Å² and 19 atoms; the film is strained by +2.8% and +2.8% in the plane and −1.1% along its normal", "values": {"electron_barrier_eV": null, "hole_barrier_eV": null, "work_of_separation_J_per_m2": 1.26, "shortest_distance_across_A": 3.33, "interface_dipole_eV": null}, "standard_errors": {"electron_barrier_eV": null, "hole_barrier_eV": null, "interface_dipole_eV": null}, "definitions": {"electron_barrier_eV": "The substrate's conduction edge less the Fermi level.", "hole_barrier_eV": "The Fermi level less the substrate's valence edge.", "work_of_separation_J_per_m2": "The energy to part the interface into two relaxed slabs, with the film still strained.", "shortest_distance_across_A": "The shortest distance between an atom of the substrate and one of the film.", "interface_dipole_eV": "How far joining raises the film's levels against the substrate's, from where a common vacuum level puts them.", "standard_errors": "Rough allowances for tied endings, a field in a slab, charge in r²SCAN's bands or a semimetal's gap on the k-mesh. They aren't statistical, and leave out the method's own error."}, "search": ["the learned potential PET-MAD, with D3's dispersion, relaxed 32 placings, and has a work of separation of 1.50 J/m² for this one", "Bi₂Te₃ ends, before relaxing and in one cell of its face, in Te, Bi at 1.7 Å", "Sr ends, before relaxing and in one cell of its face, in Sr, Sr at 3.6 Å"], "other_endings": [], "bonding": "shortest distance across 3.33 Å (Sr–Te, the film's atom first); contacts within 1.17 times their covalent radii and 0.7 Å of both atoms' shortest: Sr–Te 17.9 per nm² at 3.33–3.34 Å", "structure": {"cell_A": [[4.393, 0.0, 0.0], [-2.197, 3.805, 0.0], [0.0, 0.0, 56.0]], "symbols": "Te Bi Te Bi Te Te Bi Te Bi Te Te Bi Te Bi Te Sr Sr Sr Sr", "substrate_atoms": 15, "positions_from_the_learned_potential_A": [[0.01, 0.0, 7.32], [2.2, 1.27, 9.02], [0.0, 2.54, 11.09], [0.0, 0.0, 13.12], [2.2, 1.27, 14.84], [0.0, 2.54, 17.86], [2.2, 3.8, 19.58], [2.2, 1.27, 21.61], [0.0, 2.54, 23.65], [2.2, 3.8, 25.37], [2.2, 1.27, 28.38], [-0.0, 2.54, 30.1], [2.19, 3.8, 32.27], [2.19, 1.26, 34.16], [-0.01, 2.53, 36.13], [-0.01, 2.59, 48.68], [2.19, 1.33, 45.27], [-0.02, 2.52, 41.79], [2.18, 1.26, 38.27]], "relaxed_positions_A": [[0.01, 0.0, 7.32], [2.2, 1.27, 9.02], [0.0, 2.54, 11.09], [0.0, 0.0, 13.12], [2.2, 1.27, 14.84], [0.0, 2.54, 17.86], [2.2, 3.8, 19.58], [2.2, 1.27, 21.61], [0.0, 2.54, 23.65], [2.2, 3.8, 25.37], [2.2, 1.27, 28.38], [0.0, 2.54, 30.1], [2.2, 3.8, 32.27], [2.2, 1.26, 34.16], [-0.01, 2.53, 36.15], [-0.01, 2.56, 48.71], [2.18, 1.3, 45.3], [-0.01, 2.54, 41.83], [2.18, 1.27, 38.32]], "largest_force_eV_per_A": 0.015}, "notes_on_the_results": {"warnings": ["Spin–orbit coupling may close or invert Bi₂Te₃'s gap, so its edges may be out by a few tenths of an eV.", "The Fermi level has reached r²SCAN's own conduction band, whose carriers hold it back, so the barriers are less sure. The edges are read just behind the relaxed atoms.", "The comparison with measurements had no search of the whole zone, and took every spin–orbit shift from r²SCAN, so it doesn't test how the edges of Bi₂Te₃ are found here."], "why_null": "Values of electron_barrier_eV, hole_barrier_eV and interface_dipole_eV that aren't known to be sound are left out."}, "run_times": ["structure search with the learned potential PET-MAD and D3 (19 atoms): 49 s on 16 vCPUs (AMD EPYC).", "r²SCAN+rVV10 potentials and edges of a bulk crystal in our DFT code (5 atoms): 7 s on 16 vCPUs (AMD EPYC).", "HSE06 band edges of a bulk crystal in our DFT code (5 atoms): 10 s on 16 vCPUs (AMD EPYC).", "r²SCAN+rVV10 relaxation of a slab in our DFT code, 3 runs (4 to 19 atoms): 13 to 48 s each on 16 vCPUs (AMD EPYC, Intel Xeon).", "r²SCAN+rVV10 single point of a slab in our DFT code, 2 runs (15 to 19 atoms): 22 to 144 s each on 16 vCPUs (AMD EPYC, Intel Xeon).", "r²SCAN+rVV10 single point of a slab in our DFT code (4 atoms): 12 s on 16 vCPUs (Intel Xeon).", "HSE06 band edges of Bi₂Te₃, at listed points and over the zone, in our DFT code (5 atoms): 14 s on 16 vCPUs (AMD EPYC).", "HSE06 band edges of Bi₂Te₃ over the zone, without and with spin–orbit coupling, each started from r²SCAN, in our DFT code (5 atoms): 174 s on 16 vCPUs (Intel Xeon)."]}